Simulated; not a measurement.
{"material": "amorphous Ge₂₂Sb₁₅Te₃₃.₄Se₂₉.₆", "family": "chalcogenide glasses", "design": {"Ge": 22, "As": 0, "Sb": 15, "Si": 0, "Ga": 0, "chalcogens": {"Te": 53, "Se": 47}}, "nominal_atomic_percent": {"Ge": 22, "Sb": 15, "Te": 33.39, "Se": 29.61}, "method": "One small cell of this glass, which a learned potential quenched from the melt. r²SCAN-D3 in the DFT code relaxed the atoms without spin, in a cell whose volume the potential had set, and HSE06 was run on the result. A gap lies between a cell's highest filled and lowest empty levels at Γ. The gap without tail states leaves about four orbitals per hundred atoms out of each band. The formation energy is from the elements' crystals, with no correction. The quench is many orders of magnitude faster than any real melt's, and the glass has no hydrogen or pores, so a deposited film may be denser or lighter. This composition may crystallise or unmix when it is really melted. In tests r²SCAN-D3 lowered the potential's resting cells by 20 to 75 meV/atom, so the potential's structures are approximate.", "check_against_measurements": "None of these values has been checked against measurements.", "atoms_in_the_cell": {"Ge": 18, "Sb": 12, "Se": 24, "Te": 27}, "shows_crystalline_order": false, "formation_energy_ev_per_atom": -0.079, "r2scan_gap_ev": 0.677, "r2scan_gap_without_tail_states_ev": 1.21, "hse06_gap_ev": 0.948, "hse06_gap_without_tail_states_ev": 1.549, "relaxation": {"converged": true, "steps": 15, "energy_change_ev": -1.733, "largest_force_left_ev_per_angstrom": 0.036}, "structure_from_the_learned_potential": {"cubic_cell_side_angstrom": 13.851, "positions_angstrom": {"Ge": [[7.382, 8.453, 4.355], [1.436, 10.955, 2.249], [7.2, 13.444, 13.281], [5.915, 7.896, 11.616], [6.235, 4.788, 12.989], [5.009, 13.259, 9.465], [12.962, 5.706, 5.014], [9.448, 1.459, 6.193], [12.152, 10.139, 3.149], [10.353, 7.777, 6.537], [13.543, 13.584, 10.191], [11.325, 4.717, 1.785], [8.371, 7.535, 0.352], [12.038, 0.272, 4.063], [3.621, 6.942, 11.77], [10.861, 12.828, 0.313], [9.034, 9.995, 11.55], [1.629, 0.632, 2.575]], "Sb": [[4.534, 1.849, 4.15], [1.012, 6.387, 2.252], [2.058, 0.487, 12.454], [11.575, 3.143, 9.324], [9.633, 11.334, 7.609], [0.068, 6.83, 8.876], [5.862, 5.153, 6.307], [1.943, 10.549, 9.269], [3.816, 8.797, 4.687], [13.615, 6.617, 12.22], [8.122, 0.865, 2.831], [6.94, 2.11, 10.062]], "Se": [[1.295, 1.462, 10.141], [10.623, 6.026, 4.925], [0.098, 12.163, 8.332], [6.977, 5.821, 10.996], [7.412, 13.393, 9.778], [13.472, 4.172, 3.197], [2.956, 2.536, 2.153], [8.807, 11.318, 13.553], [10.479, 2.291, 4.171], [6.241, 13.288, 1.699], [11.306, 9.904, 6.163], [1.77, 8.311, 12.411], [2.838, 12.715, 1.512], [8.085, 5.177, 0.662], [13.331, 10.62, 0.979], [6.3, 8.616, 0.015], [10.979, 4.646, 11.401], [4.691, 1.678, 8.846], [0.221, 12.485, 12.22], [4.037, 5.492, 13.664], [1.039, 8.822, 7.498], [9.866, 7.909, 12.374], [7.976, 8.049, 6.657], [0.362, 7.648, 4.472]], "Te": [[1.343, 0.176, 5.122], [3.041, 8.928, 1.941], [0.631, 11.315, 4.725], [9.116, 3.467, 7.851], [11.281, 13.629, 7.026], [11.069, 0.598, 10.507], [10.303, 12.241, 2.998], [9.309, 8.553, 2.581], [4.061, 11.597, 7.687], [13.133, 0.928, 1.554], [4.055, 12.446, 11.759], [11.0, 7.02, 8.913], [5.616, 2.251, 12.627], [6.651, 3.318, 3.031], [3.458, 3.802, 5.856], [0.029, 4.548, 7.131], [6.836, 9.851, 10.164], [3.136, 5.534, 9.568], [12.388, 7.165, 1.007], [5.939, 10.606, 4.365], [7.324, 0.103, 5.632], [4.693, 7.159, 7.962], [9.344, 1.284, 0.052], [5.505, 6.589, 3.796], [12.158, 3.216, 13.316], [10.981, 10.839, 10.054], [0.979, 4.273, 13.213]]}}, "structure_relaxed_by_dft": {"cubic_cell_side_angstrom": 13.851, "positions_angstrom": {"Ge": [[7.216, 7.938, 3.991], [1.087, 10.945, 2.028], [6.983, 13.655, 13.378], [5.964, 7.958, 11.671], [6.323, 4.876, 13.207], [5.286, 13.443, 9.602], [13.076, 5.661, 5.075], [9.436, 1.327, 6.227], [11.835, 10.325, 2.848], [10.164, 7.607, 6.59], [13.763, 13.795, 10.014], [11.411, 4.609, 1.902], [8.452, 7.754, 0.435], [11.993, 0.244, 3.975], [3.663, 6.976, 11.843], [10.643, 12.906, 0.056], [9.03, 10.186, 11.617], [1.588, 0.647, 2.506]], "Sb": [[4.584, 1.519, 3.979], [1.091, 6.256, 2.176], [2.201, 0.632, 12.366], [11.562, 3.584, 9.337], [9.596, 11.239, 7.71], [0.112, 7.215, 8.917], [5.467, 4.812, 6.15], [2.078, 10.845, 9.357], [3.617, 8.853, 4.614], [13.589, 6.381, 12.09], [8.069, 0.981, 2.846], [7.327, 2.169, 10.472]], "Se": [[1.762, 1.422, 9.876], [10.725, 5.826, 5.091], [0.087, 12.159, 8.283], [7.002, 5.847, 11.141], [7.662, 13.428, 10.042], [13.507, 4.036, 3.353], [3.005, 2.44, 2.034], [8.57, 11.423, 13.615], [10.514, 2.306, 4.343], [6.176, 13.338, 1.858], [11.061, 9.782, 6.085], [1.725, 8.244, 12.347], [2.627, 12.626, 1.356], [8.097, 5.416, 0.907], [13.025, 10.577, 0.696], [6.326, 8.747, 0.061], [10.87, 4.642, 11.653], [5.148, 1.898, 9.044], [0.393, 12.648, 12.038], [4.161, 5.762, 13.849], [1.542, 8.968, 7.584], [9.887, 8.101, 12.425], [7.814, 7.746, 6.447], [0.271, 7.621, 4.246]], "Te": [[1.684, 13.837, 5.01], [2.733, 8.874, 1.844], [0.147, 11.38, 4.432], [9.036, 3.323, 7.925], [11.234, 13.386, 6.886], [11.366, 0.885, 10.379], [10.132, 12.421, 2.765], [9.603, 8.491, 2.657], [4.256, 11.885, 7.778], [13.106, 0.783, 1.433], [4.378, 12.658, 11.955], [10.954, 7.037, 8.988], [5.584, 2.42, 12.885], [6.516, 3.429, 3.174], [3.284, 3.017, 6.017], [0.586, 5.036, 7.201], [6.923, 9.762, 10.09], [3.139, 5.383, 9.805], [12.485, 6.98, 0.85], [5.955, 10.29, 4.224], [7.301, 0.021, 5.604], [4.641, 6.84, 8.029], [9.307, 1.529, 13.804], [4.566, 6.255, 3.845], [12.071, 3.027, 13.456], [11.053, 10.926, 10.162], [1.027, 4.121, 13.054]]}}, "run_times": ["a learned potential's quench at 0.5 K/ps in LAMMPS, 4 melts to a run, 4 runs (399 to 401 atoms): 6,137 to 6,217 s each on 4 vCPUs (AMD EPYC).", "a learned potential's quench of 6 small cells in LAMMPS (81 atoms): 215 s on 4 vCPUs (AMD EPYC).", "r²SCAN-D3 relaxation, 6 runs (78 to 81 atoms): 128 to 407 s each on 16 vCPUs (AMD EPYC, Intel Xeon).", "r²SCAN-D3 single point, 6 runs (78 to 81 atoms): 12 to 16 s each on 16 vCPUs (AMD EPYC).", "HSE06 single point, 6 runs (78 to 81 atoms): 32 to 49 s each on 16 vCPUs (AMD EPYC)."]}